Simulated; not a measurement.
{"series": "Wet etching by HF₂⁻, with no further water molecules: Si–SiH₃, with H or SiH₃ on the centre", "what_changes": "the number of SiH₃ groups on the centre", "about": "These values are gathered from the members' own records, and the series may have further members that aren't given here. A pair of members is compared in the methods that have both. The methods disagree on it if two put it in opposite orders, each by more than any stated margin, and it's otherwise too close to tell if one is within that margin. Signs are counted likewise. A percentage is null where the mean size is within the margin. Agreement between methods doesn't show that they're right.", "quantities": [{"quantity": "the free-energy barrier at 25 °C, in kJ/mol, as the largest rise from the separate reactants, their complex or an intermediate", "methods_and_checks": ["Each cluster is a free molecule, whose name gives the bond that breaks after a dash, or as atoms 1 and 2 of its SMILES, and one step's rate isn't a film's etch rate. The functionals' values are def2-TZVPD single points by PySCF 2.15.1, in SMD water unless another continuum is named, on B3LYP-D4's structures, which a learned potential proposed, and with B3LYP-D4's vibrations. Any CCSD(T) is Psi4 1.11's DLPNO, with MP2's correction to the basis limit and ωB97M-V's solvation. The separate reactants are the cluster alone, and the etchant with its waters, each at 1 mol/L but for water, which is pure. Every method's barrier is along the path whose top is the lowest found by ωB97M-V, though it may start from a minimum beside that path, and every method's highest free energy is on that same path, which needn't be the lowest by the other methods. These calculations missed their check against measurements. ωB97M-V's barriers are 13 kJ/mol (17%) off on average for molecules in water, and order 49 of 53 clearly different pairs rightly, but its differences are about as far off as the measured ones are large. Against films' etch rates it's 27 kJ/mol (30%) off for Si, Ge and their compounds, and 44 (54%) too low for metals' oxides. It orders only 24 of 35 clear pairs of films rightly, and wrongly makes nitride faster than silica in dilute HF, and Ge slower than Si in H₂O₂.", "The continuum alone hydrates a small ion too weakly, so with few waters the separate reactants lie too high, by tens of kJ/mol where there are none, and the levels above them are too low. The barrier can still be much higher, with so little water to carry a proton or hydrate the group that leaves."], "members": [{"member": "SiH₃–SiH₃", "note": "Associative. Its record lists a doubt.", "ωB97M-V": 70.9, "PBE0-D3(BJ)": 75.7, "r²SCAN-D4": 72.3, "LC-ωPBE-D3(BJ)": 88.3, "CCSD(T)": 75.1, "ωB97M-V in C-PCM": 71.0}, {"member": "SiH₂(SiH₃)–SiH₃", "note": "Associative.", "ωB97M-V": 73.6, "PBE0-D3(BJ)": 83.4, "r²SCAN-D4": 76.0, "LC-ωPBE-D3(BJ)": 95.6, "CCSD(T)": 82.7, "ωB97M-V in C-PCM": 75.1}, {"member": "SiH(SiH₃)₂–SiH₃", "note": "Direct. Its record lists a doubt.", "ωB97M-V": 83.5, "PBE0-D3(BJ)": 91.9, "r²SCAN-D4": 87.1, "LC-ωPBE-D3(BJ)": 105.4, "CCSD(T)": 92.3, "ωB97M-V in C-PCM": 84.3}], "agreement": {"margin": 4.0, "all methods": {"on_each_member's_sign": {"agree": 3, "disagree": 0}, "on_each_pair's_order": {"agree": 2, "disagree": 0, "too_close_to_tell": 1}}, "PBE0-D3(BJ) against ωB97M-V": {"on_each_member's_sign": {"agree": 3, "disagree": 0}, "on_each_pair's_order": {"agree": 2, "disagree": 0, "too_close_to_tell": 1}, "mean_difference": 7.67, "mean_absolute_difference_as_percent_of_the_mean_size": 10.1, "mean_absolute_difference_in_changes_between_members_as_percent_of_their_mean_size": 39.7}, "r²SCAN-D4 against ωB97M-V": {"on_each_member's_sign": {"agree": 3, "disagree": 0}, "on_each_pair's_order": {"agree": 2, "disagree": 0, "too_close_to_tell": 1}, "mean_difference": 2.47, "mean_absolute_difference_as_percent_of_the_mean_size": 3.2, "mean_absolute_difference_in_changes_between_members_as_percent_of_their_mean_size": 17.5}, "LC-ωPBE-D3(BJ) against ωB97M-V": {"on_each_member's_sign": {"agree": 3, "disagree": 0}, "on_each_pair's_order": {"agree": 2, "disagree": 0, "too_close_to_tell": 1}, "mean_difference": 20.4, "mean_absolute_difference_as_percent_of_the_mean_size": 26.9, "mean_absolute_difference_in_changes_between_members_as_percent_of_their_mean_size": 36.5}, "CCSD(T) against ωB97M-V": {"on_each_member's_sign": {"agree": 3, "disagree": 0}, "on_each_pair's_order": {"agree": 2, "disagree": 0, "too_close_to_tell": 1}, "mean_difference": 7.37, "mean_absolute_difference_as_percent_of_the_mean_size": 9.7, "mean_absolute_difference_in_changes_between_members_as_percent_of_their_mean_size": 38.9}, "ωB97M-V in C-PCM against ωB97M-V": {"on_each_member's_sign": {"agree": 3, "disagree": 0}, "on_each_pair's_order": {"agree": 2, "disagree": 0, "too_close_to_tell": 1}, "mean_difference": 0.8, "mean_absolute_difference_as_percent_of_the_mean_size": 1.1, "mean_absolute_difference_in_changes_between_members_as_percent_of_their_mean_size": 11.1}}}, {"quantity": "the path's highest free energy above the separate reactants at 25 °C, in kJ/mol", "methods_and_checks": ["Each cluster is a free molecule, whose name gives the bond that breaks after a dash, or as atoms 1 and 2 of its SMILES, and one step's rate isn't a film's etch rate. The functionals' values are def2-TZVPD single points by PySCF 2.15.1, in SMD water unless another continuum is named, on B3LYP-D4's structures, which a learned potential proposed, and with B3LYP-D4's vibrations. Any CCSD(T) is Psi4 1.11's DLPNO, with MP2's correction to the basis limit and ωB97M-V's solvation. The separate reactants are the cluster alone, and the etchant with its waters, each at 1 mol/L but for water, which is pure. Every method's barrier is along the path whose top is the lowest found by ωB97M-V, though it may start from a minimum beside that path, and every method's highest free energy is on that same path, which needn't be the lowest by the other methods. These calculations missed their check against measurements. ωB97M-V's barriers are 13 kJ/mol (17%) off on average for molecules in water, and order 49 of 53 clearly different pairs rightly, but its differences are about as far off as the measured ones are large. Against films' etch rates it's 27 kJ/mol (30%) off for Si, Ge and their compounds, and 44 (54%) too low for metals' oxides. It orders only 24 of 35 clear pairs of films rightly, and wrongly makes nitride faster than silica in dilute HF, and Ge slower than Si in H₂O₂.", "The continuum alone hydrates a small ion too weakly, so with few waters the separate reactants lie too high, by tens of kJ/mol where there are none, and the levels above them are too low. The barrier can still be much higher, with so little water to carry a proton or hydrate the group that leaves."], "members": [{"member": "SiH₃–SiH₃", "ωB97M-V": 70.9, "PBE0-D3(BJ)": 75.7, "r²SCAN-D4": 72.3, "LC-ωPBE-D3(BJ)": 88.3, "CCSD(T)": 75.1, "ωB97M-V in C-PCM": 71.0}, {"member": "SiH₂(SiH₃)–SiH₃", "ωB97M-V": 73.6, "PBE0-D3(BJ)": 83.4, "r²SCAN-D4": 76.0, "LC-ωPBE-D3(BJ)": 95.6, "CCSD(T)": 82.7, "ωB97M-V in C-PCM": 75.1}, {"member": "SiH(SiH₃)₂–SiH₃", "ωB97M-V": 83.5, "PBE0-D3(BJ)": 91.9, "r²SCAN-D4": 87.1, "LC-ωPBE-D3(BJ)": 105.4, "CCSD(T)": 92.3, "ωB97M-V in C-PCM": 84.3}], "agreement": {"margin": 4.0, "all methods": {"on_each_member's_sign": {"agree": 3, "disagree": 0}, "on_each_pair's_order": {"agree": 2, "disagree": 0, "too_close_to_tell": 1}}, "PBE0-D3(BJ) against ωB97M-V": {"on_each_member's_sign": {"agree": 3, "disagree": 0}, "on_each_pair's_order": {"agree": 2, "disagree": 0, "too_close_to_tell": 1}, "mean_difference": 7.67, "mean_absolute_difference_as_percent_of_the_mean_size": 10.1, "mean_absolute_difference_in_changes_between_members_as_percent_of_their_mean_size": 39.7}, "r²SCAN-D4 against ωB97M-V": {"on_each_member's_sign": {"agree": 3, "disagree": 0}, "on_each_pair's_order": {"agree": 2, "disagree": 0, "too_close_to_tell": 1}, "mean_difference": 2.47, "mean_absolute_difference_as_percent_of_the_mean_size": 3.2, "mean_absolute_difference_in_changes_between_members_as_percent_of_their_mean_size": 17.5}, "LC-ωPBE-D3(BJ) against ωB97M-V": {"on_each_member's_sign": {"agree": 3, "disagree": 0}, "on_each_pair's_order": {"agree": 2, "disagree": 0, "too_close_to_tell": 1}, "mean_difference": 20.4, "mean_absolute_difference_as_percent_of_the_mean_size": 26.9, "mean_absolute_difference_in_changes_between_members_as_percent_of_their_mean_size": 36.5}, "CCSD(T) against ωB97M-V": {"on_each_member's_sign": {"agree": 3, "disagree": 0}, "on_each_pair's_order": {"agree": 2, "disagree": 0, "too_close_to_tell": 1}, "mean_difference": 7.37, "mean_absolute_difference_as_percent_of_the_mean_size": 9.7, "mean_absolute_difference_in_changes_between_members_as_percent_of_their_mean_size": 38.9}, "ωB97M-V in C-PCM against ωB97M-V": {"on_each_member's_sign": {"agree": 3, "disagree": 0}, "on_each_pair's_order": {"agree": 2, "disagree": 0, "too_close_to_tell": 1}, "mean_difference": 0.8, "mean_absolute_difference_as_percent_of_the_mean_size": 1.1, "mean_absolute_difference_in_changes_between_members_as_percent_of_their_mean_size": 11.1}}}]}